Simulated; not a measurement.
{"reaction": "Ti(NH2)Br3 + NH3 → Ti(NH2)2Br2 + HBr", "what": "Protolysis in the gas: the NH2 of NH3 takes the place of Br on Ti, and that leaves with its H.", "about": "One reaction of two uncharged molecules in the gas. The first is a precursor for atomic layer or chemical vapour deposition, a fragment of one or the product of its earlier exchanges, and the other a co-reactant, etchant, by-product or radical that it may meet. Such reactions run where doses overlap, and are only analogues of those on a surface. The reaction was listed by rule, so the same pair may react faster in another way, and its molecules may never have been made. Each is taken as a monomer, though some, such as BH3 and many of Al's, dimerise. Formulas show which atoms are joined, and no multiple bonds.", "method": {"program": "PySCF 2.15.1, in Gaussian basis sets with density fitting. Elements beyond Kr have scalar-relativistic core potentials, and lighter ones no relativity.", "search": "The learned potential OrbMol-v2 searched each molecule's shapes, conformers and spins. It sought the path from random guesses with the bonds half made, and by drawing the free molecules together, and followed each saddle down on both sides. Isomers of one complex are taken to interconvert freely.", "structures": "The lowest few forms of each molecule and the lowest path's saddles were relaxed in ωB97X-D3(BJ), in def2-TZVP with def2-SVP on C and H. So were that path's intermediates, and the reactants' complex and the deepest one where the potential binds them by over 34 kJ/mol, in one whole spin. That functional also gave the harmonic vibrations (by finite differences), the dipoles, the Mayer bond orders and the Hirshfeld charges, whose free atoms are spherical, spin-restricted Hartree–Fock ones.", "energies": "Single points on those structures in def2-TZVPD, with no counterpoise correction. ωB97M-V is the main method, and each molecule has the spin that is lowest in it. Open shells are unrestricted, and so is a singlet saddle, pair's complex or molecule with a partly filled d shell, where ωB97X-D3(BJ) finds that lower. Those states were tested for stability only in that functional, from which the others start. The d⁰ molecules of Cr, Ru and Os were tested too, unless a doubt says otherwise, but are taken as open shells only where all four functionals prefer that by 8 kJ/mol or more, since exact exchange favours it. Other singlet molecules are restricted and untested. r²SCAN has no exact exchange, and usually puts barriers too low. Spin–orbit coupling is left out, but for the levels of free O, OH and halogen atoms, which are from separate first-order PBE0 runs in our DFT code.", "CCSD(T)": "On restricted Hartree–Fock orbitals with a frozen core, in def2-TZVPP, plus MP2's change on going to def2-QZVPP. It isn't extrapolated to a complete basis. Transition metals' outer s and p shells, and the d shells of Ga to Br and In to I, are correlated in these valence bases with no counterpoise correction, which overbinds their saddles and complexes (by up to 26 kJ/mol, or 39%, in a few tests in MP2).", "thermal_terms": "Ideal gases at 1 bar, of rigid rotors with unscaled harmonic vibrations, each in one conformer. The entropy of modes under about 100 cm⁻¹ is damped by Grimme's formula. All the methods share these terms.", "rates": "Transition-state theory from the free reactants over each saddle, with Eckart's tunnelling. That is in series with their meeting, as hard spheres 5 Å across, and with the products' parting, by detailed balance with such a meeting (or for a single product, with its falling apart at kT/h). They're forward rates, in the limit of high pressure, with any complex in a steady state. An error of 10 kJ/mol changes one eightfold at 300 °C. The shared entropies' error can be tenfold too, and isn't in the spread."}, "known_errors": ["Against measurements on small molecules, ωB97M-V missed three of our five marks. Its reaction enthalpies are off by 7 kJ/mol on average (8%) in 27 cases with no transition metal, which passed, and by 20 (24%) in 14 with one, which missed. Its 16 rates of abstraction are off threefold on average, which passed. Its 12 other rates are off twentyfold, and their changes between like cases by 106%, which missed. The worst are its only two of transition metals: Ti(NMe2)4 with NH3 is ten million times too slow, for no known reason, and Fe(CO)4 with H2, which changes spin, 20,000 times too fast. Its 20 activation energies are off by 7 kJ/mol (42%), which missed. In that order CCSD(T), which lacks that Ti case, is off by 6%, 16%, elevenfold, eightfold and 21%. Four more cases have no calculated rate. Nearly all the rates are of silanes and germanes, and none is of Mo, W, Ru, Rh or Ir, nor of an exchange between centres, a silylation, an addition to an oxo or a transfer of O.", "In 47 random cases with a rate, most of them small, a separate search from other random starts gave one over ten times higher in 1 (2%), by 300,000 times, and over ten times lower in 2.", "DFT refines only the potential's lowest saddle for a stage, unless that fails. "], "molecules": {"Ti(NH2)Br3": {"spin": "singlet", "reacting_bonds": ["Ti–Br 2.33 Å, order 1.14"], "dipole_D": 3.05, "symmetry_number": 1}, "NH3": {"spin": "singlet", "reacting_bonds": ["H–N 1.01 Å, order 1.00"], "dipole_D": 1.7, "symmetry_number": 3}, "Ti(NH2)2Br2": {"spin": "singlet", "reacting_bonds": ["Ti–N 1.85 Å, order 1.28"], "dipole_D": 3.71, "symmetry_number": 1}, "HBr": {"spin": "singlet", "reacting_bonds": ["H–Br 1.42 Å, order 0.99"], "dipole_D": 0.95, "symmetry_number": 1}}, "reaction_enthalpy_at_298_K_kJ_mol": {"ωB97M-V": 59.9, "PW6B95-D3(BJ)": 70.7, "PBE0-D3(BJ)": 68.8, "r²SCAN-D4": 70.7, "CCSD(T)": 67.2, "range": "10.8 kJ/mol, 16% of their mean size", "signs": "agree"}, "of_which_zero_point_kJ_mol": -10.0, "reaction_entropy_at_298_K_J_mol_K": -12.9, "ωB97M-V_reaction_free_energy_at_1_bar_kJ_mol": {"100 °C": 64.3, "200 °C": 64.6, "300 °C": 64.6, "400 °C": 64.4}, "paths": [{"whole_spin": "singlet", "tries": 240, "path": "The lowest found. A lower one may exist.", "stages": [{"saddle_between": "the reactants' complex and the products' complex, by descents in DFT", "imaginary_mode_cm-1": "541i", "enthalpy_over_the_free_reactants_at_298_K_kJ_mol": {"ωB97M-V": 50.6, "PW6B95-D3(BJ)": 56.5, "PBE0-D3(BJ)": 41.5, "r²SCAN-D4": 40.9, "CCSD(T)": 55.0, "range": "15.6 kJ/mol, 32% of their mean size", "signs": "agree"}, "of_which_zero_point_kJ_mol": -7.3, "entropy_at_298_K_J_mol_K": -161.3, "parting": ["Ti–Br 3.80 Å, order 0.09", "H–N 1.44 Å, order 0.27"], "forming": ["Ti–N 1.95 Å, order 0.94", "H–Br 1.60 Å, order 0.70"], "charge_on_the_first_reactants_atoms_e": -0.11, "structure_Å": "Ti 0.00 0.00 0.00; Br 2.08 -1.00 -0.33; Br -0.91 0.95 -1.92; Br -2.88 1.54 1.93; N -1.09 -1.21 0.82; H -1.99 -0.88 1.18; H -0.94 -2.20 0.96; N 0.08 1.46 1.29; H 0.49 1.27 2.20; H -1.32 1.59 1.60; H 0.40 2.36 0.96"}], "lowest_complexes_found": [{"what": "the reactants' complex", "enthalpy_over_the_free_reactants_at_298_K_kJ_mol": {"ωB97M-V": -68.2, "PW6B95-D3(BJ)": -64.8, "PBE0-D3(BJ)": -67.2, "r²SCAN-D4": -64.0, "range": "4.2 kJ/mol, 6% of their mean size", "signs": "agree"}, "entropy_at_298_K_J_mol_K": -159.8, "parting": ["Ti–Br 2.39 Å, order 1.05", "H–N 1.02 Å, order 0.96"], "forming": ["Ti–N 2.30 Å, order 0.38", "H–Br 3.06 Å, order 0.00"], "charge_on_the_first_reactants_atoms_e": -0.22}]}], "rates": {"°C": [100, 200, 300, 400], "log10_rate_constant_cm3_per_molecule_and_s": {"ωB97M-V": [-21.9, -20.3, -19.1, -18.3], "PW6B95-D3(BJ)": [-22.8, -20.9, -19.7, -18.8], "PBE0-D3(BJ)": [-20.7, -19.3, -18.3, -17.6], "r²SCAN-D4": [-20.7, -19.2, -18.3, -17.6], "CCSD(T)": [-22.6, -20.8, -19.5, -18.7], "range": [2.1, 1.7, 1.4, 1.2]}, "ωB97M-V_log10_chance_per_collision": [-12.7, -11.1, -10.0, -9.2], "ωB97M-V_limited_at_300_°C_by": "a saddle", "ωB97M-V_tunnelling_factor_at_the_highest_saddle": [1.0, 1.0, 1.0, 1.0]}, "run_times": ["search over shapes, conformers and spins, with the learned potential OrbMol-v2, 4 runs (2 to 9 atoms): 12 to 30 s each on 4 vCPUs (AMD EPYC).", "ωB97X-D3(BJ) relaxations and vibrations, and single points in four functionals, in PySCF, 2 runs (7 to 9 atoms): 621 to 747 s each on 8 vCPUs (AMD EPYC).", "ωB97X-D3(BJ) relaxations and vibrations, and single points in four functionals, in PySCF, 2 runs (2 to 4 atoms): 10 to 16 s each on 4 vCPUs (AMD EPYC).", "search for a reaction's path, with the learned potential OrbMol-v2, 2 runs (11 atoms): 322 to 414 s each on 16 vCPUs (AMD EPYC).", "ωB97X-D3(BJ) saddle search and vibrations, and single points in four functionals, in PySCF (11 atoms): 3,419 s on 8 vCPUs (AMD EPYC).", "ωB97X-D3(BJ) relaxation of a complex, its vibrations, and single points in four functionals, in PySCF (11 atoms): 1,531 s on 8 vCPUs (AMD EPYC).", "CCSD(T) in a triple-zeta basis, and MP2 in that and a quadruple-zeta one, in PySCF (11 atoms): 5,549 s on 32 vCPUs (AMD EPYC).", "CCSD(T) in a triple-zeta basis, and MP2 in that and a quadruple-zeta one, in PySCF, 2 runs (7 to 9 atoms): 1,498 to 1,528 s each on 16 vCPUs (AMD EPYC, Intel Xeon).", "CCSD(T) in a triple-zeta basis, and MP2 in that and a quadruple-zeta one, in PySCF, 2 runs (2 to 4 atoms): 6 to 8 s each on 4 vCPUs (AMD EPYC)."]}